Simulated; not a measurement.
{"material": "amorphous Sb₂₃Ge₁₃Se₆₄", "family": "chalcogenide glasses", "design": {"Ge": 13, "As": 0, "Sb": 23, "Si": 0, "Ga": 0, "chalcogens": {"Se": 100}}, "nominal_atomic_percent": {"Sb": 23, "Ge": 13, "Se": 64.0}, "method": "One small cell of this glass, which a learned potential quenched from the melt. r²SCAN-D3 in the DFT code relaxed the atoms without spin, in a cell whose volume the potential had set, and HSE06 was run on the result. A gap lies between a cell's highest filled and lowest empty levels at Γ. The gap without tail states leaves about four orbitals per hundred atoms out of each band. The formation energy is from the elements' crystals, with no correction. The quench is many orders of magnitude faster than any real melt's, and the glass has no hydrogen or pores, so a deposited film may be denser or lighter. This composition may crystallise or unmix when it is really melted. In tests r²SCAN-D3 lowered the potential's resting cells by 20 to 75 meV/atom, so the potential's structures are approximate.", "check_against_measurements": "None of these values has been checked against measurements.", "atoms_in_the_cell": {"Ge": 10, "Sb": 18, "Se": 50}, "shows_crystalline_order": false, "formation_energy_ev_per_atom": -0.183, "relaxation": {"converged": true, "steps": 23, "energy_change_ev": -1.915, "largest_force_left_ev_per_angstrom": 0.05}, "structure_from_the_learned_potential": {"cubic_cell_side_angstrom": 13.438, "positions_angstrom": {"Ge": [[2.463, 0.994, 5.446], [4.36, 11.97, 11.55], [5.725, 11.317, 8.237], [8.979, 7.3, 12.938], [3.477, 5.611, 9.538], [11.858, 0.702, 12.504], [3.053, 11.2, 1.407], [13.279, 11.0, 0.109], [9.174, 0.195, 1.432], [9.246, 1.531, 8.034]], "Sb": [[13.252, 4.15, 1.501], [10.32, 0.561, 4.72], [11.945, 5.976, 4.526], [12.027, 7.987, 0.822], [7.046, 1.221, 12.46], [6.136, 6.122, 11.636], [0.859, 6.459, 7.508], [3.552, 2.639, 2.657], [11.908, 13.049, 8.389], [6.234, 8.32, 6.649], [3.502, 1.047, 9.256], [7.372, 6.002, 3.951], [11.503, 9.014, 7.437], [3.553, 6.101, 1.219], [8.44, 5.368, 7.497], [3.885, 10.828, 4.642], [11.998, 3.582, 10.728], [12.72, 7.628, 10.677]], "Se": [[5.798, 8.045, 3.877], [5.255, 0.1, 7.567], [3.718, 7.347, 11.095], [1.4, 12.703, 0.617], [4.997, 3.964, 10.174], [2.283, 4.184, 0.047], [10.098, 2.032, 11.684], [13.285, 8.534, 5.641], [0.211, 4.564, 5.897], [1.712, 1.892, 7.526], [11.331, 6.578, 8.535], [0.293, 6.582, 2.58], [6.956, 8.424, 12.72], [1.887, 12.143, 5.664], [8.14, 1.2, 5.977], [6.378, 4.745, 6.037], [8.27, 12.441, 13.037], [8.711, 5.241, 11.852], [2.32, 9.559, 2.944], [9.598, 7.25, 1.772], [4.053, 10.113, 13.0], [4.643, 12.388, 2.68], [0.88, 8.932, 12.87], [11.395, 12.008, 6.064], [11.539, 2.139, 7.696], [4.146, 9.601, 7.833], [8.9, 12.308, 3.348], [3.484, 6.079, 7.206], [11.984, 10.338, 1.966], [11.544, 0.708, 1.422], [11.073, 3.912, 3.191], [1.249, 1.872, 3.587], [7.723, 2.091, 1.388], [10.565, 8.786, 11.843], [0.296, 1.901, 11.707], [7.279, 7.197, 8.963], [4.523, 0.538, 12.862], [8.094, 3.163, 9.219], [9.418, 12.891, 9.158], [3.527, 5.042, 3.605], [6.429, 11.383, 10.496], [5.826, 5.016, 0.592], [7.492, 10.592, 6.818], [2.525, 12.177, 10.032], [9.035, 7.301, 5.503], [12.01, 5.228, 12.873], [13.279, 9.725, 9.197], [4.635, 1.722, 4.889], [1.211, 4.903, 9.701], [11.938, 11.895, 11.769]]}}, "structure_relaxed_by_dft": {"cubic_cell_side_angstrom": 13.438, "positions_angstrom": {"Ge": [[2.31, 0.935, 5.266], [4.445, 12.462, 11.532], [6.053, 11.41, 8.31], [8.909, 7.356, 12.809], [3.362, 5.448, 9.711], [11.701, 0.699, 12.574], [3.311, 11.366, 1.285], [13.357, 11.02, 0.082], [9.069, 0.306, 1.633], [9.384, 1.439, 8.005]], "Sb": [[12.694, 3.932, 1.566], [10.738, 0.361, 4.748], [11.829, 5.724, 4.707], [11.94, 7.964, 0.96], [6.968, 1.655, 12.834], [6.016, 5.975, 11.765], [0.798, 5.979, 7.472], [3.342, 2.82, 2.56], [12.188, 12.987, 8.432], [6.798, 8.443, 6.926], [3.863, 0.987, 8.677], [6.865, 6.165, 3.984], [11.689, 8.732, 7.156], [3.319, 6.175, 1.05], [8.535, 4.913, 7.179], [4.146, 11.115, 4.498], [11.739, 3.578, 10.863], [12.552, 7.925, 10.912]], "Se": [[5.216, 7.939, 4.975], [5.304, 13.148, 6.864], [3.709, 7.187, 11.256], [1.424, 12.72, 0.698], [5.045, 3.932, 10.27], [1.888, 4.221, 0.236], [9.944, 1.804, 11.478], [0.559, 8.196, 6.069], [0.385, 4.279, 5.636], [1.64, 1.621, 7.457], [11.629, 6.349, 8.259], [13.362, 6.399, 2.621], [6.823, 8.365, 12.552], [1.841, 12.07, 5.176], [8.537, 1.094, 5.854], [6.469, 4.335, 5.772], [8.162, 12.75, 13.158], [8.578, 5.179, 11.864], [2.945, 9.541, 2.714], [9.49, 7.464, 1.672], [4.345, 10.485, 12.793], [4.731, 12.752, 2.532], [0.955, 9.204, 12.432], [11.882, 11.866, 6.104], [11.675, 2.067, 7.756], [4.752, 9.478, 8.332], [9.169, 12.207, 3.385], [3.423, 6.078, 7.439], [12.265, 10.27, 2.064], [11.441, 0.966, 1.483], [10.659, 3.893, 3.419], [1.024, 1.952, 3.5], [7.624, 2.185, 1.872], [10.21, 8.864, 11.497], [0.11, 1.94, 11.761], [7.4, 6.726, 8.73], [4.39, 0.971, 12.881], [7.918, 2.966, 8.989], [9.625, 12.746, 9.085], [3.537, 5.24, 3.513], [6.546, 12.485, 10.384], [5.601, 4.954, 0.625], [8.122, 10.633, 7.35], [2.71, 12.47, 9.935], [8.777, 7.388, 5.325], [11.333, 4.995, 13.049], [12.861, 9.849, 9.187], [4.389, 1.922, 4.888], [1.062, 4.886, 9.871], [11.793, 11.89, 11.938]]}}, "run_times": ["a learned potential's quench at 0.5 K/ps in LAMMPS, 4 melts to a run, 4 runs (400 atoms): 7,168 to 7,198 s each on 4 vCPUs (AMD EPYC).", "a learned potential's quench of 6 small cells in LAMMPS (78 atoms): 289 s on 4 vCPUs (AMD EPYC).", "r²SCAN-D3 relaxation, 6 runs (78 to 80 atoms): 125 to 429 s each on 16 vCPUs (AMD EPYC, Intel Xeon).", "r²SCAN-D3 single point, 6 runs (78 to 80 atoms): 16 to 20 s each on 16 vCPUs (AMD EPYC, Intel Xeon).", "HSE06 single point, 6 runs (78 to 80 atoms): 28 to 48 s each on 16 vCPUs (AMD EPYC)."]}